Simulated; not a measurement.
{"material": "I4/mmm Ba₂ZrO₄(001) on F-43m AlSb(110)", "family": "junctions of semiconductors and insulators", "design": {"substrate": "AlSb", "film": "Ba2ZrO4", "fit": 1}, "method": "One abrupt interface between two stoichiometric slabs in vacuum, at 0 K, with the film strained to the substrate. Each crystal was relaxed beforehand in r²SCAN+rVV10 in VASP. The learned potential PET-MAD ranked its faces and endings, and with D3 chose the arrangement, and but for a ferromagnet set the film's thinning and inner displacements and each slab's far face, which DFT holds as they are. r²SCAN+rVV10 in our DFT code (PAW, 480 eV, dipole correction) relaxed up to 6 Å on each side of the interface, and the same atoms of each slab alone, for up to three pairs of endings. The values are those of the pair with the highest work of separation less what its two cuts cost in the potential. Band edges are those of the unstrained bulk crystals in HSE06, plus any spin–orbit shift from r²SCAN in VASP, lined up by the atoms' potentials in each slab's middle, and followed to the interface along any field there.", "check_against_measurements": {"summary": "The valence offsets were compared with published measurements on 103 pairs, whatever face was measured, and the conduction offsets on 40, many of them derived from measured gaps. They were 0.91 and 0.93 eV off (root mean square). Half of the valence offsets were within 0.38 eV, but 19 missed by over 1 eV, and the worst by 3.9 eV. Sorted afterwards, those with a face that is said to be made neutral by a partly filled plane, or with a warning of a field, did no better than predicting no change, and those with a gap of over 6 eV were about 1.2 eV off. The work and the dipole are unchecked. About a fifth of the library was added after this comparison: most of its magnets, ordered alloys and semimetals, every crystal of over 24 atoms, and those with Pr, Nd or a noble gas.", "properties": {"valence offset": {"bar": "missed, with a mean error in a change of 0.92 eV, against a bar of 0.35 and 1.76 for predicting no change", "least_change_taken_as_resolved": "0.95 eV"}, "conduction offset": {"bar": "missed, with a mean error in a change of 0.70 eV, against a bar of 0.35 and 1.42 for predicting no change", "least_change_taken_as_resolved": "0.95 eV"}}}, "known_limit": "Our DFT code often warns that a k-mesh, which is shifted off Γ, lacks the crystal's symmetry. For 107 bulk crystals with that warning, the HSE06 gaps were within 0.1 eV of VASP's. Its effect on the slabs is untested.", "warnings": ["Nothing tests whether the two crystals would react, or whether this interface could be grown. Other faces, endings or oxygen contents can give very different values."], "substrate": {"formula": "AlSb", "space_group": "F-43m", "lattice_lengths_A": [6.165, 6.165, 6.165], "face": "(110)", "cells_in_the_ending": 1, "outer_planes_before_relaxing": "AlSb, AlSb at 2.2 Å", "hse06_gap_eV": 1.55, "spin_orbit_coupling_included": true, "bare_ionisation_energy_eV": 5.07, "bare_electron_affinity_eV": 3.52}, "film": {"formula": "Ba2ZrO4", "space_group": "I4/mmm", "lattice_lengths_A": [4.182, 4.182, 13.431], "face": "(001)", "cells_in_the_ending": 1, "outer_planes_before_relaxing": "BaO, ZrO₂ at 2.1 Å", "hse06_gap_eV": 4.61, "spin_orbit_coupling_included": true, "bare_ionisation_energy_eV": 4.72, "bare_electron_affinity_eV": 0.11}, "fit": "3 cells of Ba₂ZrO₄(001) on 2 of AlSb(110), with [010] along [1-10], in 53.8 Å² and 107 atoms; the film is strained by +4.2% and −1.7% in the plane and −0.6% along its normal", "values": {"valence_offset_eV": -2.85, "conduction_offset_eV": 0.21, "work_of_separation_J_per_m2": 0.77, "shortest_distance_across_A": 1.77, "interface_dipole_eV": -3.2, "alignment": "straddling (type I), with the lower conduction edge in AlSb and the higher valence edge in AlSb"}, "standard_errors": {}, "definitions": {"valence_offset_eV": "The film's valence edge less the substrate's.", "conduction_offset_eV": "The film's conduction edge less the substrate's.", "work_of_separation_J_per_m2": "The energy to part the interface into two relaxed slabs, with the film still strained.", "shortest_distance_across_A": "The shortest distance between an atom of the substrate and one of the film.", "interface_dipole_eV": "How far joining raises the film's levels against the substrate's, from where a common vacuum level puts them."}, "search": ["the learned potential PET-MAD, with D3's dispersion, relaxed 32 placings, and has a work of separation of 0.78 J/m² for this one", "AlSb ends, before relaxing and in one cell of its face, in AlSb, AlSb at 2.2 Å", "Ba₂ZrO₄ ends, before relaxing and in one cell of its face, in BaO, ZrO₂ at 2.1 Å"], "other_endings": [], "bonding": "shortest distance across 1.77 Å (O–Al, the film's atom first); contacts within 1.17 times their covalent radii and 0.7 Å of both atoms' shortest: O–Al 1.9 per nm² at 1.77 Å, Ba–Sb 5.6 per nm² at 3.25–3.73 Å", "structure": {"cell_A": [[4.359, 0.0, 0.0], [0.0, 12.33, 0.0], [0.0, 0.0, 56.0]], "symbols": "Al Sb Al Sb Al Sb Al Sb Al Sb Al Sb Al Sb Al Sb Al Sb Al Sb Al Sb Al Sb Al Sb Al Sb Al Sb Al Sb Al Sb Al Sb Al Sb Al Sb Al Sb Al Sb O Ba Zr O O Ba O O Ba Zr O O Ba O O Ba Zr O O Ba O O Ba Zr O O Ba O O Ba Zr O O Ba O O Ba Zr O O Ba O O Ba Zr O O Ba O O Ba Zr O O Ba O O Ba Zr O O Ba O", "substrate_atoms": 44, "positions_from_the_learned_potential_A": [[4.35, 0.49, 7.6], [2.18, 1.73, 6.79], [2.18, 3.06, 9.12], [0.0, 4.61, 9.26], [4.36, 0.02, 11.42], [2.18, 1.57, 11.37], [2.18, 3.08, 13.57], [0.0, 4.62, 13.57], [0.0, 0.0, 15.75], [2.18, 1.54, 15.75], [2.18, 3.08, 17.93], [0.0, 4.62, 17.93], [0.0, 0.0, 20.11], [2.18, 1.54, 20.11], [2.18, 3.08, 22.29], [0.0, 4.62, 22.29], [4.36, 12.25, 24.58], [2.18, 1.45, 24.37], [2.18, 2.96, 26.53], [4.36, 4.49, 26.5], [0.0, 0.26, 29.41], [2.18, 1.58, 28.71], [4.35, 6.65, 7.6], [2.18, 7.9, 6.79], [2.18, 9.22, 9.12], [0.0, 10.77, 9.26], [4.36, 6.19, 11.42], [2.18, 7.74, 11.37], [2.18, 9.25, 13.57], [0.0, 10.79, 13.57], [0.0, 6.17, 15.75], [2.18, 7.71, 15.75], [2.18, 9.25, 17.93], [0.0, 10.79, 17.93], [0.0, 6.17, 20.11], [2.18, 7.71, 20.11], [2.18, 9.25, 22.29], [0.0, 10.79, 22.29], [0.0, 6.21, 24.43], [2.18, 7.76, 24.49], [2.17, 9.42, 26.6], [4.35, 10.91, 26.93], [4.35, 6.57, 28.03], [2.17, 7.83, 28.76], [4.13, 8.35, 49.21], [2.38, 6.3, 49.12], [0.05, 8.35, 47.16], [2.12, 8.35, 47.16], [4.26, 6.29, 47.15], [2.22, 6.29, 45.18], [4.27, 8.35, 45.03], [2.19, 6.29, 42.6], [0.01, 8.35, 42.45], [2.19, 6.29, 40.49], [0.01, 6.29, 40.49], [2.19, 8.35, 40.49], [0.01, 8.35, 38.52], [2.19, 6.29, 38.38], [0.02, 8.65, 35.98], [2.18, 6.34, 35.82], [4.36, 8.34, 33.82], [2.19, 8.34, 33.87], [0.01, 6.29, 34.26], [2.18, 6.31, 31.82], [0.01, 8.06, 31.87], [4.13, 4.24, 49.21], [2.38, 2.19, 49.12], [0.05, 4.24, 47.16], [2.12, 4.24, 47.16], [4.26, 2.18, 47.15], [2.22, 2.18, 45.18], [4.27, 4.24, 45.03], [2.19, 2.18, 42.6], [0.01, 4.24, 42.45], [2.19, 2.18, 40.49], [0.01, 2.18, 40.49], [2.19, 4.24, 40.49], [0.01, 4.24, 38.52], [2.19, 2.18, 38.38], [0.0, 3.87, 35.98], [2.18, 2.2, 35.78], [0.0, 4.28, 33.88], [2.19, 4.26, 33.94], [0.0, 2.15, 33.5], [2.18, 2.43, 31.89], [0.01, 4.5, 31.9], [4.13, 0.13, 49.21], [2.38, 10.41, 49.12], [0.05, 0.13, 47.16], [2.12, 0.13, 47.16], [4.26, 10.4, 47.15], [2.22, 10.4, 45.18], [4.27, 0.13, 45.03], [2.19, 10.4, 42.6], [0.01, 0.13, 42.45], [2.19, 10.4, 40.49], [0.01, 10.4, 40.49], [2.19, 0.13, 40.49], [0.01, 0.13, 38.52], [2.19, 10.4, 38.38], [0.0, 0.12, 35.71], [2.18, 10.36, 35.76], [0.0, 0.1, 33.72], [2.19, 0.12, 33.53], [0.01, 10.41, 33.56], [2.18, 10.28, 31.64], [0.0, 12.1, 31.1]], "relaxed_positions_A": [[4.35, 0.49, 7.6], [2.18, 1.73, 6.79], [2.18, 3.06, 9.12], [0.0, 4.61, 9.26], [4.36, 0.02, 11.42], [2.18, 1.57, 11.37], [2.18, 3.08, 13.57], [0.0, 4.62, 13.57], [0.0, 0.0, 15.75], [2.18, 1.54, 15.75], [2.18, 3.08, 17.93], [0.0, 4.62, 17.93], [0.0, 0.0, 20.11], [2.18, 1.54, 20.11], [2.18, 3.08, 22.29], [0.0, 4.62, 22.29], [4.36, 12.26, 24.58], [2.18, 1.46, 24.39], [2.18, 2.98, 26.54], [4.36, 4.52, 26.52], [0.0, 0.28, 29.42], [2.18, 1.64, 28.76], [4.35, 6.65, 7.6], [2.18, 7.9, 6.79], [2.18, 9.22, 9.12], [0.0, 10.77, 9.26], [4.36, 6.19, 11.42], [2.18, 7.74, 11.37], [2.18, 9.25, 13.57], [0.0, 10.79, 13.57], [0.0, 6.17, 15.75], [2.18, 7.71, 15.75], [2.18, 9.25, 17.93], [0.0, 10.79, 17.93], [0.0, 6.17, 20.11], [2.18, 7.71, 20.11], [2.18, 9.25, 22.29], [0.0, 10.79, 22.29], [0.0, 6.2, 24.43], [2.18, 7.76, 24.48], [2.18, 9.41, 26.6], [4.36, 10.92, 26.96], [4.36, 6.55, 28.12], [2.18, 7.86, 28.79], [4.13, 8.35, 49.21], [2.38, 6.3, 49.12], [0.05, 8.35, 47.17], [2.11, 8.34, 47.17], [4.26, 6.29, 47.15], [2.21, 6.29, 45.19], [4.26, 8.35, 45.04], [2.18, 6.29, 42.6], [0.0, 8.35, 42.46], [2.18, 6.29, 40.49], [0.0, 6.29, 40.49], [2.18, 8.35, 40.49], [0.0, 8.35, 38.52], [2.18, 6.29, 38.38], [0.01, 8.61, 35.99], [2.18, 6.36, 35.81], [4.36, 8.34, 33.81], [2.18, 8.34, 33.87], [0.0, 6.29, 34.24], [2.18, 6.29, 31.83], [0.01, 8.06, 31.87], [4.13, 4.24, 49.21], [2.38, 2.19, 49.12], [0.05, 4.24, 47.17], [2.11, 4.23, 47.17], [4.26, 2.18, 47.15], [2.21, 2.18, 45.19], [4.26, 4.24, 45.04], [2.18, 2.18, 42.6], [0.0, 4.24, 42.46], [2.18, 2.18, 40.49], [0.0, 2.18, 40.49], [2.18, 4.24, 40.49], [0.0, 4.23, 38.52], [2.18, 2.18, 38.38], [0.0, 3.89, 36.01], [2.18, 2.18, 35.77], [0.0, 4.28, 33.91], [2.18, 4.27, 33.96], [0.0, 2.15, 33.57], [2.18, 2.45, 31.91], [0.01, 4.46, 31.92], [4.13, 0.13, 49.21], [2.38, 10.41, 49.12], [0.05, 0.13, 47.17], [2.11, 0.12, 47.17], [4.26, 10.4, 47.15], [2.21, 10.4, 45.19], [4.26, 0.13, 45.04], [2.18, 10.4, 42.6], [0.0, 0.13, 42.46], [2.18, 10.4, 40.49], [0.0, 10.4, 40.49], [2.18, 0.12, 40.49], [0.0, 0.12, 38.52], [2.18, 10.4, 38.38], [0.0, 0.1, 35.73], [2.18, 10.36, 35.74], [0.0, 0.1, 33.73], [2.18, 0.12, 33.56], [0.01, 10.41, 33.58], [2.18, 10.28, 31.62], [0.0, 12.1, 31.11]], "largest_force_eV_per_A": 0.06}, "run_times": ["structure search with the learned potential PET-MAD and D3 (107 atoms): 194 s on 16 vCPUs (AMD EPYC).", "r²SCAN+rVV10 potentials and edges of a bulk crystal in our DFT code, 2 runs (2 to 7 atoms): 8 s each on 16 vCPUs (AMD EPYC).", "HSE06 band edges of a bulk crystal in our DFT code, 2 runs (2 to 7 atoms): 9 to 15 s each on 16 vCPUs (AMD EPYC).", "r²SCAN+rVV10 relaxation of a slab in our DFT code, 3 runs (44 to 107 atoms): 24 to 880 s each on 16 vCPUs (AMD EPYC, Intel Xeon).", "r²SCAN+rVV10 single point of a slab in our DFT code, 3 runs (44 to 107 atoms): 18 to 130 s each on 16 vCPUs (AMD EPYC)."]}